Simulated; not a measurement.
{"property": "ideal shear strength", "host": "BN", "host_structure": "wurtzite", "load": "shear on (0 0 0 1) along [2 -1 -1 0]", "series": ["Ideal strengths of wurtzite BN", "The ideal strength of wurtzite crystals in shear on (0 0 0 1) along [2 -1 -1 0]"], "definition": "The crystal's (0 0 0 1) planes, whose normal is z, are sheared evenly towards [2 -1 -1 0], which is x, with its atoms and the other five stresses relaxed. The ideal strength is the first peak of the true stress against the engineering strain, along a path that keeps the cell's periodicity and the symmetry that the load leaves. It is an upper bound for a crystal with no defects, and real ones usually fail far below it.", "method": "r²SCAN, PBEsol and RPBE each relaxed the crystal and followed its own path, in VASP 6.6.1 (a patched build), in a cell of 4 atoms with 5,184 k-points and Gaussian smearing of 0.1 eV. All values are from plane waves to 600 eV and the PAW datasets B_GW and N_GW_new. Stresses were corrected for the basis's Pulay stress. An optimiser of ours relaxed whatever the load's symmetry leaves free, until what was left should change the stress by about 1% or 0.02 GPa, though a point, even the peak, can be some 6% high where the crystal is about to give way. The highest point was then nudged, within that symmetry, and relaxed again more tightly. A fall of under 2% or 0.03 GPa isn't counted as a peak. The peak is the highest calculated point, so its strain can be off by half a step, and its stress can be about 2% low. HSE06 is a single point at r²SCAN's peak, on 375 k-points. Its stress is the slope of its energy along that path, with r²SCAN's change to the finer mesh added, so it only estimates its own peak. The runs had no spin. r²SCAN's path was tested near its highest stress, and further back if it was unstable there. The test took the phonons by finite displacements (Phonopy), at the 8 wavevectors of a supercell of 32 atoms with 96 k-points, and long waves in every direction from the elastic constants under that stress. It misses instabilities at other wavevectors, and any that has healed by that strain. Wavevectors are in the conventional cell's reciprocal vectors. Gaps are those on the k-mesh. There is no spin–orbit coupling, zero-point motion or temperature.", "known_errors": "On the cases calculated so far, the main method missed its check against published measurements, most of them taken from abstracts or at second hand: a crystal's lowest limit in shear differed from the stress at an indenter's first pop-in by 38% (1.9 GPa) at the median of 22 crystals, and was the higher in 12, and the order was right in 83% of the pairs whose measurements differ by over 30%. In a sample of cases, a finer k-mesh with less smearing moved most peaks by under 1%, but several metals' by up to 7%. Where a curve pauses, the mesh can also decide whether that pause counts as the first peak, and so change the value severalfold. Single points in a second code, our DFT code, on the same structures gave most peak stresses within 2%, and all over 1 GPa within 6%. Where PBEsol's peak was estimated in the same way as HSE06's, as a test, it missed that functional's own by 1% at the median, but by over 10% in a few cases.", "peak_stress_GPa": {"r2SCAN": 73.6, "PBEsol": 72.7, "RPBE": 68.4, "HSE06": 76.8}, "agreement": "The methods span 8.4 GPa, or 12% of their mean size.", "strain_at_the_peak_percent": {"r2SCAN": 28.0, "PBEsol": 29.8, "RPBE": 28.9}, "how_the_path_ends": {"r2SCAN and PBEsol": "The stress passes through a smooth peak.", "RPBE": "The stress falls steeply or the crystal gives way between the peak and a strain of 29.3%."}, "earlier_instability": "In r²SCAN no tested phonon or long wave is clearly unstable at a strain of 28.0%, where the stress is 100% of its highest.", "peak_stress_over_modulus_under_this_load_r2SCAN": 0.21, "unstrained_crystal": {"space_group": "P6_3mc (186)", "conventional_cell_to_which_the_indices_refer": {"r2SCAN": {"a_ang": 2.544, "c_ang": 4.209, "gamma": 120.0}, "PBEsol": {"a_ang": 2.542, "c_ang": 4.204, "gamma": 120.0}, "RPBE": {"a_ang": 2.568, "c_ang": 4.245, "gamma": 120.0}}, "modulus_under_this_load_from_the_elastic_constants_r2SCAN_GPa": 350, "the_same_from_a_parabola_through_the_path's_first_three_points_r2SCAN_GPa": 350, "structure_r2SCAN": {"cell_ang": [[2.544, 0.0, 0.0], [-1.272, 2.203, 0.0], [0.0, 0.0, 4.209]], "atoms_ang": ["B 0.000 1.469 0.005", "B 1.272 0.734 2.109", "N 0.000 1.469 1.582", "N 1.272 0.734 3.686"]}}, "path_r2SCAN": {"columns": ["strain_percent", "stress_GPa", "energy_meV_per_atom", "volume_change_percent", "strain_along_z_percent", "the_B–N_bond_that_stretches_most_ang", "gap_eV"], "rows": ["0.0 | 0.0 | 0.0 | 0.0 | 0.0 | 1.577 | 5.72", "1.4 | 4.89 | 1.3 | 0.0 | 0.0 | 1.577 | 5.71", "3.5 | 12.2 | 7.9 | 0.0 | 0.0 | 1.578 | 5.66", "7.0 | 24.1 | 31.3 | 0.1 | 0.1 | 1.582 | 5.54", "10.5 | 35.4 | 69.9 | 0.2 | 0.3 | 1.589 | 5.43", "14.0 | 45.9 | 122.6 | 0.4 | 0.5 | 1.598 | 5.36", "17.5 | 55.2 | 188.5 | 0.6 | 0.8 | 1.611 | 4.87", "21.0 | 63.2 | 265.9 | 0.9 | 1.1 | 1.627 | 4.38", "24.5 | 69.6 | 352.9 | 1.2 | 1.5 | 1.648 | 3.92", "28.0 | 73.6 | 448.0 | 1.8 | 2.4 | 1.697 | 3.4", "28.4 | 73.6 | 460.7 | 1.9 | 2.7 | 1.712 | 3.29"]}, "tests_of_stability_r2SCAN": {"columns": ["strain_percent", "lowest_phonon", "stiffness_of_the_softest_long_wave_GPa"], "rows": ["28.0 | 6.11 THz at q = (0, 0, 0.5) | 23.7"]}, "path_PBEsol_strain_percent_and_stress_GPa": "0.0 0.0; 1.4 4.66; 3.5 11.6; 7.0 23.0; 10.5 33.8; 14.0 43.9; 17.5 52.9; 21.0 60.7; 24.5 67.0; 28.0 71.6; 29.8 72.7; 30.6 72.4", "path_RPBE_strain_percent_and_stress_GPa": "0.0 0.0; 1.4 4.53; 3.5 11.3; 7.0 22.3; 10.5 32.8; 14.0 42.5; 17.5 51.1; 21.0 58.6; 24.5 64.5; 28.0 68.3; 28.9 68.4", "at_the_highest_stress_r2SCAN": {"space_group": "Cc (9)", "stresses_xx_yy_zz_yz_xz_xy_GPa_tension_positive": [0.16, 0.19, 0.04, 0.0, 73.6, 0.0], "bonds_in_the_cell_with_their_lengths_unstrained_and_here_ang": ["2 B–N: 1.58 to 1.70", "2 B–N: 1.56 to 1.67", "2 B–N: 1.56 to 1.53", "2 B–N: 1.56 to 1.48"], "structure": {"cell_ang": [[2.502, 0.0, 0.0], [-1.251, 2.227, 0.0], [1.178, 0.0, 4.309]], "atoms_ang": ["B -0.014 1.476 -0.002", "B 1.826 0.751 2.153", "N 0.459 1.547 1.626", "N 2.299 0.680 3.780"]}}, "gaps_there_on_HSE06's_mesh_eV": {"HSE06": 4.33, "r2SCAN": 3.49}, "run_times": ["r²SCAN relaxation of the crystal, in VASP (4 atoms): 133 s on 16 vCPUs (AMD EPYC).", "r²SCAN relaxations along the path, in VASP, 3 runs (4 atoms): 663 to 1,485 s each on 16 vCPUs (AMD EPYC).", "HSE06 single point at the peak, in VASP (4 atoms): 297 s on 32 vCPUs (Intel Xeon).", "r²SCAN single point at the peak, in VASP (4 atoms): 17 s on 16 vCPUs (AMD EPYC).", "r²SCAN phonons and stiffness of the unstrained crystal, in VASP (32 atoms): 1,025 s on 32 vCPUs (Intel Xeon).", "r²SCAN phonons and stiffness of the strained crystal, in VASP (32 atoms): 1,820 s on 32 vCPUs (AMD EPYC).", "PBEsol relaxation of the crystal, in VASP (4 atoms): 25 s on 16 vCPUs (AMD EPYC).", "PBEsol relaxations along the path, in VASP (4 atoms): 907 s on 16 vCPUs (AMD EPYC).", "RPBE relaxation of the crystal, in VASP (4 atoms): 20 s on 16 vCPUs (AMD EPYC).", "RPBE relaxations along the path, in VASP (4 atoms): 1,092 s on 16 vCPUs (AMD EPYC)."]}